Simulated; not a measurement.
{"film": "amorphous In–Ga oxide (In:Ga = 1:1)", "defect": "one added O", "series": "Added O atoms in amorphous In–Ga oxide (In:Ga = 1:1), from site to site", "method": "Plane-wave PAW DFT in our DFT code, at the one k-point (¼, ¼, ¼) and at the film's own fixed lattice. r²SCAN found the structures, with the middle of a smooth cutoff at 330 eV in the searches and then at 540 eV. HSE06, DD-PBE0 and HISS are single points at those structures, at 510 eV. DD-PBE0 has 1/ε∞ = 0.275 of exact exchange, by the film's calculated ε∞, and HISS is a double range-separated hybrid. An even number of electrons was relaxed without spin, and then tested for a lower magnetic state in r²SCAN, but in the hybrids only at a peroxide's saddles with a narrow gap. \"HSE06, relaxed\" is no single point, but has each structure converged again in HSE06. At each charge DFT relaxed starting structures about the site. Where a first round of those gave a form of the wanted sort, with an even number of electrons, a learned potential proposed more. The lowest form of that sort was taken, which needn't be the lowest in the cell. Where hops were searched, it then settled, step by step, into any lower minimum that it reaches with its charge kept, either over less than 0.2 eV or, if that minimum is no hop away, by a way no higher than its lowest hop. The film wasn't annealed about it. At −2 the added O is an oxide ion like the rest, and is taken to be the one that is left over when all O are matched to the perfect film's sites by the least movement. At 0 two O are bonded, as a peroxide. The first starts lay within about 3.5 Å of the chosen O, and were followed wherever they relaxed to. The charge −1, which has one hole within 4.2 Å of the added O, was searched from their forms. A single hole counts as trapped if two atoms have at least 0.45 of its spin in r²SCAN, by Hirshfeld's moments. r²SCAN tends to spread a hole, and to distort the film too little about it. It may find none where a hybrid would, and the hybrids' single points may bind one too weakly. That, or a missed form, would make the correlation energy U too low. So a hole was also relaxed in HSE06 directly, with the metals pushed back from one O near the defect, and the spin set there. It began from r²SCAN's lowest minimum, or from the form with no hole, and r²SCAN's starts may include its result. In \"HSE06, relaxed\", levels and comparisons between sites take the lower of the two forms, unless that hole went over 4.2 Å away. Where it's over 0.1 eV the lower, those comparisons leave out the other methods' values that involve this charge, as a film's means always do. They leave out those values in every method where HSE06's hole didn't stay at the defect, and r²SCAN's lies over 0.2 eV above one that spread or went elsewhere. A hop moves the defect by over 1.5 Å, or changes which anions are bonded to each other. It keeps its charge all the way, and in r²SCAN has a barrier back of at least 0.15 eV. Ways on which the charge leaves for a band weren't aimed at, and don't count. An oxide ion often moves by pushing on the next, so any O within 3 Å of it may make that move. But where the spare's own place moves no more than 1.5 Å, it's called a rearrangement, and isn't ranked among the ion's hops. A peroxide's paths were searched without spin, so a lower one on which its two holes part would be missed. A hop's barrier is r²SCAN's highest saddle over the start, with no zero-point energy or correction for images. Where it has several, those within 0.1 eV of that one were tested too, and some lower ones, as where its prefactor is large. So was every saddle at which a peroxide's bond is over 1.6 Å long, or shared with a third O, as the hybrids raise those. Its rate adds the waiting time over any of them that lengthens the wait by a quarter or more in some method. An untested one may still be the slowest. A rate is along that one way, and counts no time in any minimum but the start. A hop's end may fall further. A single hop may be undone, so these aren't the activation energies of diffusion. Climbing-image nudged elastic bands (NEBs) ran towards the likeliest neighbouring minima. A saddle was sought at each hump, and any that converged was relaxed down both sides, until saddles, or NEBs with no hump, joined the two ends, or a few rounds had run. The lowest hops found are given, with each sort of end in turn. Rates are from harmonic transition-state theory with quantum modes and no thermal expansion, times Skodje and Truhlar's tunnelling factor for a parabolic barrier. A prefactor is one saddle's rate divided by exp(−barrier/kT), so it includes the zero-point energy, which the barrier leaves out. Every method's rate has r²SCAN's prefactor, in which any other mode within 15 cm⁻¹ of zero counts as 15. The modes are the whole cell's, at the lower cutoff. Structures and charges are r²SCAN's. A way that was still unjoined after a few rounds of NEBs was dropped, unless those put it under every joined hop, in which case more were run. In, Ga and Zn count as bonded to O, F or N within 2.65, 2.35 and 2.5 Å, and to Cl within 0.35 more. Two anions are bonded within 2.1 Å, or 2.3 with Cl. A metal's count of O leaves out an added O₂. Its bond to O is broken or made if it passes that length by 0.15 Å on both sides.", "film's_making": "The film is modelled by 8 cubic, periodic and stoichiometric cells of 180 atoms, with no surface and no hydrogen of their own. A learned potential cooled each from a melt, at 10 K/ps from 1,900 to 700 K, at no pressure. r²SCAN relaxed the cells to zero pressure, though a cube keeps a shear stress of about 1 GPa, and aged them: it put a vacancy (neutral, and +2) or a proton at each O, or a hydride beside each metal atom, relaxed, undid that and relaxed again, and kept any form that was over 0.04 eV lower with no O–O or metal–metal bond. A wider search can still find lower ones. A sputtered or ALD film isn't made so, and its structure may differ.", "known_errors": "At 14 sites of seven such defects in two compositions, r²SCAN's search was repeated with about twice the starts and paths. Two, of F and Cl in an O's place, found lower starts and hadn't ended. Of the others' 14 lowest barriers, eight stayed within 0.05 eV, and six fell, by 3 to 23%, so a lower hop is often missed. Converged again in cells four times as large, in r²SCAN at the lower cutoff, 13 barriers moved by 0.06 eV (root mean square; 4% of their mean), and one of them by about 20%. Another, which moves 26 atoms, didn't converge there. At the same structures, 94 r²SCAN barriers, none of them O₂'s, differed in VASP by 0.05 eV (root mean square; 4% of their mean), and the oxide ion's by 9%. Against the RPA at the same structures, 131 barriers of F, Cl, N₂ and the oxide ion differed by 8% in r²SCAN, 4% in HSE06, 5% in DD-PBE0 and 14% in HISS (root mean squares, over their mean of 1.3 eV). But 31 of a peroxide were on average 5% under the RPA's in r²SCAN, and 28% over it in HSE06, 33% in DD-PBE0 and 55% in HISS. These defects' prefactors weren't tested, and nor was the harmonic approximation.", "lab_check": "We know of no measured barrier or rate that is surely this defect's, so these values are unchecked.", "cell": {"atoms": "In36 Ga36 O108", "side_Å": 13.14, "film's_density_g/cm³": 6.02}, "site": "cell 1, site 124, an O that was chosen at random, apart from its cell's others", "charges": [{"charge": "−2", "start": {"it_is": "an oxide ion", "its_anions": [{"atom": "O", "its_metals_(and_how_many_O_each_has)": "Ga at 1.87 Å (5 O), Ga at 1.92 Å (5 O), In at 2.16 Å (6 O)", "Bader_charge_e": -1.3}]}, "other_charges'_lowest_forms,_with_electrons_at_the_conduction_edge": {"0": {"away_Å": 2.2, "over_this_start,_with_that_move_but_no_barrier_eV": {"r²SCAN": 1.01, "HSE06": 1.38, "DD-PBE0": 2.21, "HISS": 2.38, "HSE06, relaxed": 1.44}}, "−1": {"away_Å": 0.1, "over_this_start,_with_that_move_but_no_barrier_eV": {"r²SCAN": 0.83, "HSE06": 1.25, "DD-PBE0": 1.68, "HISS": 1.81, "HSE06, relaxed": 1.27}}}, "search": "43 relaxations at neighbouring places, 52 NEBs and 50 saddles, some of which may be the same", "hops": [{"hop": "the spare oxide ion moves on", "the_spare's_place_moves,_whichever_O_takes_it,_by_Å": 5.98, "saddles_on_the_way": 3, "film's_change": {"furthest_move": "O by 1.67 Å", "move_over_0.5_Å": "11 O, 2 In and 1 Ga", "bonds_broken": "3 In–O and 5 Ga–O", "bonds_made": "3 In–O and 3 Ga–O"}, "saddle": {"its_unstable_mode_moves_most": "O", "moving_O's_metals": "Ga at 1.81 Å (5 O), In at 2.02 Å (5 O)", "atoms_within_3.5_Å_of_the_moving_O_xyz": "O 0.00 0.00 0.00; Ga -1.28 -0.25 -1.25; In 1.78 0.84 -0.48; O -0.65 0.91 2.37; O -2.75 0.32 0.01; Ga -0.33 2.42 1.33; O -1.97 -1.97 -0.60; Ga -0.79 -2.66 0.72; O 0.00 -1.07 -2.73; O 0.91 1.70 -2.21; O 2.74 -1.00 -0.73; O 1.52 2.40 1.15; O 2.17 -1.07 2.14; O 0.92 -3.15 0.37; In 0.38 -0.67 3.31; Ga 2.49 -2.21 0.72; O -1.86 0.86 -2.72; O -0.76 3.37 -0.23; O -0.93 -2.23 2.51", "imaginary_wavenumber_cm⁻¹": 100}, "end": {"it_is": "an oxide ion", "its_anions": [{"atom": "O", "its_metals_(and_how_many_O_each_has)": "Ga at 1.90 Å (5 O), Ga at 2.03 Å (5 O), In at 2.18 Å (6 O)", "Bader_charge_e": -1.33}]}, "end_over_the_start_eV": {"r²SCAN": 0.44, "HSE06": 0.33, "DD-PBE0": 0.31, "HISS": 0.23, "HSE06, relaxed": 0.35}, "barrier_eV": {"r²SCAN": 0.89, "HSE06, relaxed": 0.89}, "barrier's_range_across_methods": {"eV": 0.03, "percent_of_their_mean": 3}, "zero-point_change_eV": 0.0, "rates": {"100 °C": {"prefactor_THz": 0.9, "log10_of_the_rate_per_second": {"r²SCAN": 0.0, "HSE06": 0.3, "DD-PBE0": 0.3, "HISS": 0.2, "HSE06, relaxed": -0.1}, "range_in_decades": 0.3}, "250 °C": {"prefactor_THz": 0.9, "log10_of_the_rate_per_second": {"r²SCAN": 3.4, "HSE06": 3.6, "DD-PBE0": 3.6, "HISS": 3.6, "HSE06, relaxed": 3.4}, "range_in_decades": 0.2}, "400 °C": {"prefactor_THz": 0.9, "log10_of_the_rate_per_second": {"r²SCAN": 5.3, "HSE06": 5.5, "DD-PBE0": 5.5, "HISS": 5.4, "HSE06, relaxed": 5.3}, "range_in_decades": 0.2}}, "notes": ["Much of the cell rearranges on the way, so its barrier and prefactor may depend strongly on the cell's size."]}, {"hop": "the spare oxide ion moves on", "the_spare's_place_moves,_whichever_O_takes_it,_by_Å": 3.27, "saddles_on_the_way": 3, "film's_change": {"furthest_move": "O by 2.54 Å", "move_over_0.5_Å": "14 O, 3 In and 2 Ga", "bonds_broken": "10 In–O and 6 Ga–O", "bonds_made": "11 In–O and 4 Ga–O"}, "saddle": {"its_unstable_mode_moves_most": "O", "moving_O's_metals": "Ga at 1.86 Å (6 O), In at 2.08 Å (6 O), Ga at 2.34 Å (5 O)", "atoms_within_3.5_Å_of_the_moving_O_xyz": "O 0.00 0.00 0.00; Ga -1.29 -0.17 -1.33; In 1.98 0.64 0.13; Ga -0.57 2.18 0.61; O -1.05 1.94 -1.26; O -1.05 1.21 2.12; O 1.93 -0.89 1.87; O -2.07 -1.88 -0.69; Ga -0.96 -2.65 0.60; O 1.24 2.47 0.97; O -2.92 0.42 -0.10; O 0.12 -1.05 -2.76; O 2.63 -1.11 -0.78; In 0.08 -0.38 3.06; O -1.14 -2.04 2.34; Ga 2.29 -2.31 0.59; O 0.72 -3.28 0.33", "imaginary_wavenumber_cm⁻¹": 112}, "end": {"it_is": "an oxide ion", "its_anions": [{"atom": "O", "its_metals_(and_how_many_O_each_has)": "Ga at 1.85 Å (4 O), Ga at 1.86 Å (5 O), In at 2.12 Å (5 O)", "Bader_charge_e": -1.29}]}, "end_over_the_start_eV": {"r²SCAN": 0.03, "HSE06": -0.06, "DD-PBE0": -0.06, "HISS": -0.09, "HSE06, relaxed": -0.04}, "barrier_eV": {"r²SCAN": 1.14, "HSE06": 1.2, "DD-PBE0": 1.22, "HISS": 1.3, "HSE06, relaxed": 1.2}, "barrier's_range_across_methods": {"eV": 0.16, "percent_of_their_mean": 13}, "zero-point_change_eV": -0.06, "other_saddles_that_slow_it": [{"over_r²SCAN's_highest_eV": {"r²SCAN": -0.04, "HSE06": -0.07, "DD-PBE0": -0.07, "HISS": -0.03}, "imaginary_wavenumber_cm⁻¹": 64, "zero-point_change_eV": -0.05, "prefactor_THz": {"100 °C": 9.4, "250 °C": 7.3, "400 °C": 6.6}}], "rates": {"100 °C": {"prefactor_THz": 140.0, "log10_of_the_rate_per_second": {"r²SCAN": -2.0, "HSE06": -2.5, "DD-PBE0": -2.8, "HISS": -4.2, "HSE06, relaxed": -2.5}, "range_in_decades": 2.2}, "250 °C": {"prefactor_THz": 110.0, "log10_of_the_rate_per_second": {"r²SCAN": 2.2, "HSE06": 1.9, "DD-PBE0": 1.7, "HISS": 0.6, "HSE06, relaxed": 1.9}, "range_in_decades": 1.6}, "400 °C": {"prefactor_THz": 100.0, "log10_of_the_rate_per_second": {"r²SCAN": 4.5, "HSE06": 4.3, "DD-PBE0": 4.1, "HISS": 3.3, "HSE06, relaxed": 4.3}, "range_in_decades": 1.2}}, "notes": ["Its rates count the other saddle given too, while the barrier and the prefactor beside them are those of r²SCAN's highest alone. A height over it is from single points at both saddles, as the search left them, with spin tested only at a narrow gap. Relaxed HSE06 takes HSE06's.", "Much of the cell rearranges on the way, so its barrier and prefactor may depend strongly on the cell's size."]}], "barriers_of_the_other_hops_that_were_found,_in_r²SCAN_at_the_lower_cutoff_eV": [1.34, 1.36, 1.43, 1.67, 1.7, 1.94], "notes": ["r²SCAN's search also met a minimum 0.15 eV under the start, with the defect 5.1 Å away and 20 of the atoms moved by over 0.5 Å. That may be a gain of the film's own.", "In r²SCAN, another charge's lowest form lies under the top of every hop that was found, so it may sooner change its charge. Doing so in place may take more."]}, {"charge": "0", "start": {"it_is": "a peroxide ion", "bonds": ["O–O at 1.470 Å"], "its_anions": [{"atom": "O", "its_metals_(and_how_many_O_each_has)": "Ga at 1.94 Å (5 O), In at 2.27 Å (6 O)", "Bader_charge_e": -0.68}, {"atom": "O", "its_metals_(and_how_many_O_each_has)": "Ga at 1.89 Å (4 O), Ga at 2.07 Å (5 O)", "Bader_charge_e": -0.73}]}, "other_charges'_lowest_forms,_with_electrons_at_the_conduction_edge": {"−1": {"away_Å": 2.2, "over_this_start,_with_that_move_but_no_barrier_eV": {"r²SCAN": -0.17, "HSE06": -0.13, "DD-PBE0": -0.54, "HISS": -0.57, "HSE06, relaxed": -0.17}}, "−2": {"away_Å": 2.2, "over_this_start,_with_that_move_but_no_barrier_eV": {"r²SCAN": -1.01, "HSE06": -1.38, "DD-PBE0": -2.21, "HISS": -2.38, "HSE06, relaxed": -1.44}}}, "search": "36 relaxations at neighbouring places, 34 NEBs and 46 saddles, some of which may be the same", "hops": [{"hop": "the O–O bond passes to another pair of O", "saddles_on_the_way": 3, "at_the_highest": "a rearrangement on the way", "film's_change": {"furthest_move": "O by 2.07 Å", "move_over_0.5_Å": "6 O", "bonds_broken": "1 In–O and 3 Ga–O", "bonds_made": "3 In–O and 2 Ga–O"}, "saddle": {"its_unstable_mode_moves_most": "O", "bonds": ["O–O at 1.487 Å"], "its_anions": [{"atom": "O", "its_metals_(and_how_many_O_each_has)": "In at 2.09 Å (6 O), Ga at 2.31 Å (5 O)", "Bader_charge_e": -0.66}, {"atom": "O", "its_metals_(and_how_many_O_each_has)": "Ga at 1.92 Å (5 O), Ga at 1.94 Å (5 O)", "Bader_charge_e": -0.77}], "moving_O's_metals": "In at 2.09 Å (6 O), Ga at 2.31 Å (5 O)", "atoms_within_3.5_Å_of_the_moving_O_xyz": "O 0.00 0.00 0.00; O -0.86 0.87 -0.85; In 2.00 0.32 0.51; Ga -1.52 -0.78 -1.56; O -0.79 0.71 2.58; O 2.33 -1.51 -0.56; Ga -0.62 2.30 1.66; O 1.72 -1.32 2.05; O -2.22 -2.04 -0.39; Ga -0.36 2.53 -1.72; O -0.24 -1.52 -2.71; O 1.16 2.58 1.42; O -3.14 0.03 1.06; Ga -1.19 -3.12 0.78; O 3.07 1.32 -1.01", "imaginary_wavenumber_cm⁻¹": 203}, "end": {"it_is": "a peroxide ion", "bonds": ["O–O at 1.473 Å"], "its_anions": [{"atom": "O", "its_metals_(and_how_many_O_each_has)": "Ga at 1.89 Å (4 O), In at 2.28 Å (6 O)", "Bader_charge_e": -0.67}, {"atom": "O", "its_metals_(and_how_many_O_each_has)": "In at 2.10 Å (6 O), In at 2.18 Å (7 O)", "Bader_charge_e": -0.71}]}, "end_over_the_start_eV": {"r²SCAN": 0.37, "HSE06": 0.37, "DD-PBE0": 0.37, "HISS": 0.35, "HSE06, relaxed": 0.35}, "barrier_eV": {"r²SCAN": 0.98, "HSE06, relaxed": 0.93}, "barrier's_range_across_methods": {"eV": 0.06, "percent_of_their_mean": 6}, "zero-point_change_eV": -0.01, "other_saddles_that_slow_it": [{"over_r²SCAN's_highest_eV": {"r²SCAN": -0.13, "HSE06": 0.28, "DD-PBE0": 0.35, "HISS": 0.63}, "imaginary_wavenumber_cm⁻¹": 279, "zero-point_change_eV": -0.03, "prefactor_THz": {"100 °C": 1.5, "250 °C": 1.2, "400 °C": 1.1}}], "rates": {"100 °C": {"prefactor_THz": 1.4, "log10_of_the_rate_per_second": {"r²SCAN": -1.0, "HSE06": -4.2, "DD-PBE0": -5.1, "HISS": -8.8, "HSE06, relaxed": -4.2}, "range_in_decades": 7.7}, "250 °C": {"prefactor_THz": 1.3, "log10_of_the_rate_per_second": {"r²SCAN": 2.7, "HSE06": 0.4, "DD-PBE0": -0.3, "HISS": -2.8, "HSE06, relaxed": 0.4}, "range_in_decades": 5.5}, "400 °C": {"prefactor_THz": 1.3, "log10_of_the_rate_per_second": {"r²SCAN": 4.8, "HSE06": 3.0, "DD-PBE0": 2.5, "HISS": 0.5, "HSE06, relaxed": 3.0}, "range_in_decades": 4.3}}, "notes": ["Its rates count the other saddle given too, while the barrier and the prefactor beside them are those of r²SCAN's highest alone. A height over it is from single points at both saddles, as the search left them, with spin tested only at a narrow gap. Relaxed HSE06 takes HSE06's.", "r²SCAN's highest saddle keeps the peroxide whole. "]}], "barriers_of_the_other_hops_that_were_found,_in_r²SCAN_at_the_lower_cutoff_eV": [1.01, 1.04, 1.3, 1.35, 1.43, 1.52, 2.08], "notes": ["While its hops were searched, it settled 0.07 eV under the first search's lowest form, in r²SCAN, and they start from there.", "In r²SCAN, HSE06, DD-PBE0, HISS and relaxed HSE06, another charge's lowest form lies under the top of every hop that was found, so it may sooner change its charge in a film that has free electrons. Doing so in place may take more."]}], "note_on_the_runs": "A run of rough relaxations has up to four, with the time of all and the steps of the longest.", "run_times": ["rough r²SCAN relaxations of a search, in our DFT code, 29 runs (181 atoms): 307 to 2,781 s each on 4 vCPUs (AMD EPYC, Intel Xeon).", "rough r²SCAN bands, with their saddles and descents, in our DFT code, 86 runs (181 atoms): 303 to 8,977 s each on 4 vCPUs (AMD EPYC, AMD EPYC 9755, Intel Xeon).", "r²SCAN saddle search and single point, in our DFT code, 3 runs (181 atoms): 335 to 586 s each on 8 vCPUs (Intel Xeon).", "single points in HSE06, DD-PBE0, HISS, with the search for lower states, in our DFT code, 6 runs (181 atoms): 38 to 62 s each on one H100.", "HSE06 saddle search and single point, in our DFT code, 3 runs (181 atoms): 32 to 54 s each on one H100.", "r²SCAN relaxation and single point, in our DFT code, 3 runs (181 atoms): 378 to 487 s each on 8 vCPUs (AMD EPYC 9755, Intel Xeon).", "HSE06 relaxation and single point, in our DFT code, 3 runs (181 atoms): 21 to 30 s each on one H100.", "the whole cell's rough r²SCAN force constants, by finite differences, in our DFT code, 7 runs (181 atoms): 201 to 272 s each on one H100.", "single points in r²SCAN, HSE06, DD-PBE0, HISS, with the search for lower states, in our DFT code, 4 runs (181 atoms): 41 to 48 s each on one H100."]}